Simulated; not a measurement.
{"material": "amorphous As₁₇Si₉Se₃₉.₂Te₃₄.₈", "family": "chalcogenide glasses", "design": {"Ge": 0, "As": 17, "Sb": 0, "Si": 9, "Ga": 0, "chalcogens": {"Se": 53, "Te": 47}}, "nominal_atomic_percent": {"As": 17, "Si": 9, "Se": 39.22, "Te": 34.78}, "method": "One small cell of this glass, which a learned potential quenched from the melt. r²SCAN-D3 in the DFT code relaxed the atoms without spin, in a cell whose volume the potential had set, and HSE06 was run on the result. A gap lies between a cell's highest filled and lowest empty levels at Γ. The gap without tail states leaves about four orbitals per hundred atoms out of each band. The formation energy is from the elements' crystals, with no correction. The quench is many orders of magnitude faster than any real melt's, and the glass has no hydrogen or pores, so a deposited film may be denser or lighter. This composition may crystallise or unmix when it is really melted. In tests r²SCAN-D3 lowered the potential's resting cells by 20 to 75 meV/atom, so the potential's structures are approximate.", "check_against_measurements": "None of these values has been checked against measurements.", "atoms_in_the_cell": {"As": 14, "Se": 31, "Si": 7, "Te": 28}, "shows_crystalline_order": false, "formation_energy_ev_per_atom": -0.047, "r2scan_gap_ev": 0.852, "r2scan_gap_without_tail_states_ev": 1.386, "hse06_gap_ev": 1.285, "hse06_gap_without_tail_states_ev": 1.84, "relaxation": {"converged": true, "steps": 20, "energy_change_ev": -2.545, "largest_force_left_ev_per_angstrom": 0.035}, "structure_from_the_learned_potential": {"cubic_cell_side_angstrom": 13.839, "positions_angstrom": {"As": [[11.357, 2.023, 7.547], [8.847, 0.088, 5.114], [11.089, 1.227, 5.184], [7.918, 7.32, 2.922], [13.207, 13.116, 11.893], [0.816, 12.33, 10.052], [4.512, 8.021, 7.282], [12.169, 5.812, 11.335], [5.57, 11.692, 7.993], [11.767, 3.464, 0.381], [12.041, 10.098, 12.884], [7.783, 2.388, 7.574], [8.967, 9.819, 0.44], [6.952, 3.937, 11.777]], "Se": [[3.588, 10.227, 0.325], [5.96, 1.756, 9.037], [9.087, 11.812, 6.248], [10.851, 1.209, 0.297], [12.941, 11.394, 8.621], [2.55, 3.548, 5.081], [13.686, 4.561, 9.951], [7.035, 1.357, 0.849], [10.795, 8.256, 0.004], [5.471, 4.207, 3.172], [13.763, 13.534, 3.208], [13.809, 10.341, 0.706], [3.901, 4.078, 6.957], [9.457, 0.986, 8.587], [0.235, 3.029, 13.572], [7.306, 6.109, 8.469], [2.57, 0.759, 7.902], [6.152, 8.899, 2.415], [12.602, 3.543, 2.644], [5.223, 9.537, 9.038], [9.33, 13.082, 2.895], [5.379, 1.062, 5.356], [9.609, 8.876, 3.734], [1.576, 10.253, 11.075], [9.236, 4.024, 10.905], [9.021, 3.127, 3.125], [7.341, 6.618, 5.166], [10.451, 11.664, 13.823], [3.272, 1.283, 2.257], [12.7, 1.248, 10.58], [5.175, 13.002, 11.841]], "Si": [[9.134, 1.252, 1.812], [8.656, 4.288, 8.735], [4.466, 1.887, 7.299], [4.219, 2.449, 3.962], [1.689, 11.057, 13.214], [0.35, 2.813, 11.312], [7.158, 3.419, 1.828]], "Te": [[12.426, 7.841, 9.639], [2.385, 13.158, 3.689], [6.712, 10.965, 5.72], [3.492, 9.483, 5.299], [3.935, 2.826, 13.211], [2.268, 7.52, 8.587], [13.805, 6.899, 13.119], [2.792, 2.467, 10.699], [10.624, 4.553, 7.165], [3.546, 5.375, 0.438], [12.675, 13.013, 5.456], [2.497, 6.564, 12.024], [0.567, 7.008, 2.908], [7.409, 9.7, 12.067], [7.562, 5.277, 0.154], [5.151, 12.275, 0.433], [11.89, 5.873, 3.27], [4.048, 7.653, 3.239], [9.424, 7.811, 6.052], [0.853, 6.457, 6.499], [3.079, 12.124, 7.14], [10.651, 11.704, 9.798], [5.738, 5.929, 10.51], [12.938, 8.607, 6.393], [9.965, 9.021, 9.926], [7.589, 12.296, 11.154], [13.647, 9.497, 3.86], [1.56, 13.578, 13.269]]}}, "structure_relaxed_by_dft": {"cubic_cell_side_angstrom": 13.839, "positions_angstrom": {"As": [[11.452, 1.234, 7.59], [9.021, 13.534, 5.122], [11.281, 0.733, 5.176], [8.329, 6.874, 3.398], [12.792, 13.54, 11.524], [0.084, 12.351, 9.652], [4.735, 8.129, 7.549], [11.783, 5.888, 11.132], [5.798, 11.767, 7.869], [11.962, 3.402, 0.751], [11.644, 9.579, 13.042], [7.958, 2.396, 7.369], [8.385, 10.307, 0.498], [7.231, 3.553, 11.926]], "Se": [[3.082, 10.384, 13.784], [6.081, 1.532, 8.635], [9.255, 11.321, 6.022], [11.305, 1.061, 0.517], [11.958, 11.754, 8.381], [2.851, 3.955, 4.949], [13.796, 5.086, 10.138], [7.369, 1.257, 0.684], [9.936, 8.41, 0.507], [5.682, 4.287, 2.625], [0.246, 13.015, 3.007], [13.234, 10.595, 0.74], [4.199, 4.128, 6.897], [9.235, 0.553, 8.239], [0.425, 3.389, 13.716], [8.343, 6.011, 9.045], [2.744, 0.761, 7.768], [6.522, 8.472, 2.65], [12.968, 3.362, 2.919], [5.039, 9.884, 9.159], [9.48, 12.817, 2.823], [5.432, 1.206, 4.955], [10.231, 8.359, 3.738], [0.499, 10.304, 10.95], [9.4, 3.048, 10.977], [9.188, 2.844, 3.196], [7.887, 6.526, 5.685], [10.02, 11.752, 13.437], [3.062, 1.779, 2.082], [12.977, 1.828, 10.383], [4.631, 13.314, 11.808]], "Si": [[9.407, 1.01, 1.805], [9.102, 3.848, 8.868], [4.558, 1.877, 7.001], [4.323, 2.758, 3.685], [1.038, 11.138, 13.025], [0.501, 3.289, 11.451], [7.532, 3.301, 1.675]], "Te": [[11.74, 7.799, 9.358], [2.643, 13.558, 3.651], [6.791, 10.684, 5.665], [3.539, 9.352, 5.545], [3.989, 3.785, 13.279], [2.528, 7.241, 8.783], [12.872, 6.952, 13.386], [2.967, 3.147, 10.815], [11.094, 3.885, 7.34], [3.607, 6.509, 0.049], [13.024, 12.656, 5.355], [1.617, 7.477, 12.365], [0.469, 6.857, 2.963], [6.864, 9.963, 12.122], [8.147, 5.093, 0.027], [4.13, 12.68, 0.39], [11.803, 5.626, 3.332], [4.452, 7.514, 3.695], [10.267, 7.711, 6.287], [0.94, 6.604, 6.679], [3.423, 12.298, 6.746], [10.388, 11.501, 10.592], [6.19, 5.312, 10.223], [13.313, 8.943, 6.444], [9.339, 8.915, 10.344], [7.044, 12.571, 11.348], [13.788, 9.414, 3.651], [1.169, 13.639, 12.985]]}}, "run_times": ["a learned potential's quench at 0.5 K/ps in LAMMPS, 4 melts to a run, 4 runs (400 atoms): 4,495 to 5,050 s each on 4 vCPUs (AMD EPYC, Intel Xeon).", "a learned potential's quench of 6 small cells in LAMMPS (81 atoms): 195 s on 4 vCPUs (AMD EPYC).", "r²SCAN-D3 relaxation, 6 runs (80 to 83 atoms): 168 to 398 s each on 16 vCPUs (AMD EPYC).", "r²SCAN-D3 single point, 6 runs (80 to 83 atoms): 10 to 13 s each on 16 vCPUs (AMD EPYC).", "HSE06 single point, 6 runs (80 to 83 atoms): 26 to 148 s each on 16 vCPUs (AMD EPYC, Intel Xeon)."]}